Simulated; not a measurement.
{"material": "P4/mmm NbRu(101) on Aea2 Si₂CN₄(100)", "family": "metals on semiconductors and insulators", "design": {"substrate": "Si2CN4", "film": "NbRu", "fit": 1}, "method": "One abrupt interface between two stoichiometric slabs in vacuum, at 0 K, with the film strained to the substrate. Indices are on the axes of each space group's standard setting. Each crystal was relaxed beforehand in r²SCAN+rVV10 in VASP. The learned potential PET-MAD ranked its faces and endings, and with D3 chose the arrangement, and but for magnetic metals and some other magnets set the film's thinning and inner displacements and each slab's far face, which DFT holds as they are. r²SCAN+rVV10 in our DFT code (PAW, 480 eV, dipole correction) relaxed up to 6 Å on each side of the interface, and the same atoms of each slab alone, for up to three pairs of endings. The values are those of the pair with the highest work of separation less the cost of its two cuts, which is the potential's less what the bare slabs gain in DFT. Band edges are those of the unstrained bulk crystals in HSE06, plus any spin–orbit shift from r²SCAN in VASP, lined up by the atoms' potentials in each slab's middle, and followed to the interface along any field there.", "check_against_measurements": {"summary": "The barriers were compared with published measurements on 249 pairs, whatever face was measured and with a pair's two barriers related by its measured gap, and were 0.45 eV off for electrons and 0.53 for holes (root mean square), with the largest misses on wide gaps. Their differences between two substrates under one metal beat predicting none, though for electrons only narrowly without the gaps of over 5 eV, but those between two metals on one substrate didn't: they were 0.44 eV off against 0.38, though 70% of those measured at 0.2 eV or more had the right sign. The works were compared with those of 62 pairs, mostly from liquid drops on ceramics or glass and then raised by 28% (the median by which the solid metals' calculated surface energies exceed their liquids' measured surface tensions), and were 0.76 J/m² too high on average, most of all on nitrides, SiC and diamond, and their differences were worse than predicting none (1.04 against 0.54 J/m²). The dipole is unchecked. Where two metals' barriers were calculated to differ by 0.65 eV or more, the measured difference was typically a third of that, so a ranking of metals is the calculation's, and may not hold in real contacts. The 25 electron barriers that were calculated at 0.6 eV or less, with 1.5 eV or more for holes, were 0.5 eV too low on average. About a fifth of the library was added after this comparison: most of its magnets, ordered alloys and semimetals, every crystal of over 24 atoms, and those with Pr, Nd or a noble gas. Eleven electron barriers with those metals, seven of them Cr's, were then 0.77 eV off, or 0.43 without Cr on BN, which was 2.2 eV too low. Three more were stopped unfinished.", "properties": {"electron barrier": {"bar": "missed, with an error in a change of substrate of 0.63 eV, against a bar of 0.40 and 1.31 for predicting no change", "least_change_taken_as_resolved": "0.65 eV"}, "hole barrier": {"bar": "missed, with an error in a change of substrate of 0.80 eV, against a bar of 0.40 and 1.71 for predicting no change", "least_change_taken_as_resolved": "0.8 eV"}}, "failed": {"a barrier's change between two metals on one substrate": "an error of 0.44 eV, against a bar of 0.40 and 0.38 for predicting no change", "work of separation": "an error in a change of 1.04 J/m², against a bar of 0.45 and 0.54 for predicting no change"}}, "known_limit": "Against measurements of liquid metals on crystals with a gap, this method's works of separation did worse than predicting no change. They are those of ideal, clean faces, and can be many times the measured ones, above all on diamond, SiC and nitrides. Our DFT code often warns that a k-mesh, which is shifted off Γ, lacks the crystal's symmetry. For 107 bulk crystals with that warning, the HSE06 gaps were within 0.1 eV of VASP's. Its effect on the slabs is untested.", "warnings": ["Nothing tests how far the two crystals would react in time, or whether this interface could be grown. Other faces, endings or oxygen contents can give very different values."], "substrate": {"formula": "Si2CN4", "space_group": "Aea2", "lattice_lengths_A": [5.447, 13.937, 4.835], "face": "(100)", "cells_in_the_ending": 1, "outer_planes_before_relaxing": "SiN, CN₂ at 0.7 Å, SiN at 1.3 Å, SiN at 2.8 Å", "on_the_relaxed_bare_face": "each element's outermost atom lies at a depth of 0.0 Å for N, 0.4 Å for C and 0.5 Å for Si", "hse06_gap_eV": 5.77, "r2scan_rvv10_gap_without_spin_orbit_coupling_eV": 4.9, "spin_orbit_coupling_included": false, "bare_ionisation_energy_eV": 7.69, "bare_electron_affinity_eV": 1.92}, "film": {"formula": "NbRu", "space_group": "P4/mmm", "lattice_lengths_A": [3.039, 3.039, 3.399], "face": "(101)", "cells_in_the_ending": 1, "outer_planes_before_relaxing": "NbRu, NbRu at 2.3 Å", "on_the_relaxed_bare_face": "each element's outermost atom lies at a depth of 0.0 Å for Nb and 0.2 Å for Ru", "note": "The lattice lengths are the unstrained crystal's, and the bare levels the strained film's.", "bare_work_function_eV": 4.52}, "fit": "5 cells of NbRu(101) on 2 of Si₂CN₄(100), with [12-1] along [011], in 67.4 Å² and 158 atoms; the film is strained by +0.6% and −3.3% in the plane and +1.6% along its normal", "values": {"electron_barrier_eV": 2.87, "hole_barrier_eV": 2.9, "work_of_separation_J_per_m2": 2.41, "shortest_distance_across_A": 2.04, "interface_dipole_eV": -0.27}, "standard_errors": {}, "definitions": {"electron_barrier_eV": "The substrate's conduction edge less the Fermi level.", "hole_barrier_eV": "The Fermi level less the substrate's valence edge.", "work_of_separation_J_per_m2": "The energy to part the interface into two relaxed slabs, with the film still strained.", "shortest_distance_across_A": "The shortest distance between an atom of the substrate and one of the film.", "interface_dipole_eV": "How far joining raises the film's levels against the substrate's, from where a common vacuum level puts them."}, "search": ["the learned potential PET-MAD, with D3's dispersion, relaxed 32 placings, and has a work of separation of 2.54 J/m² for this one", "Si₂CN₄ ends, before relaxing and in one cell of its face, in SiN, CN₂ at 0.7 Å, SiN at 1.3 Å, SiN at 2.8 Å", "NbRu ends, before relaxing and in one cell of its face, in NbRu, NbRu at 2.3 Å"], "other_endings": [], "bonding": "shortest distance across 2.04 Å (Nb–N, the film's atom first); contacts within 1.17 times their covalent radii and 0.7 Å of both atoms' shortest: Nb–N 7.4 per nm² at 2.04–2.60 Å, Ru–N 1.5 per nm² at 2.30 Å, Ru–Si 4.5 per nm² at 2.36–2.90 Å", "structure": {"cell_A": [[-2.418, 6.968, 0.0], [-9.67, 0.0, 0.0], [0.0, 0.0, 44.8]], "symbols": "N Si N C N Si N N Si N C N Si N N Si N C N Si N N Si N C N Si N N Si N C N Si N N Si N C N Si N N Si N C N Si N N Si N C N Si N N Si N C N Si N N Si N C N Si N N Si N C N Si N N Si N C N Si N N Si N C N Si N N Si N C N Si N Nb Ru Nb Ru Nb Ru Nb Ru Nb Ru Nb Ru Nb Ru Nb Ru Nb Ru Nb Ru Nb Ru Nb Ru Nb Ru Nb Ru Nb Ru Nb Ru Nb Ru Nb Ru Nb Ru Nb Ru Nb Ru Nb Ru Nb Ru Nb Ru Nb Ru Nb Ru Nb Ru Nb Ru Nb Ru Nb Ru", "substrate_atoms": 98, "positions_from_the_learned_potential_A": [[-10.4, 2.68, 6.85], [-2.22, 2.33, 7.34], [-2.95, 0.84, 7.27], [-5.12, 6.6, 7.3], [-9.82, 5.42, 7.33], [-9.69, 3.79, 7.86], [-3.17, 3.5, 8.14], [-10.41, 3.74, 9.48], [-2.42, 4.1, 9.6], [-2.69, 5.76, 9.78], [-2.63, 6.93, 10.08], [-9.9, 1.13, 10.37], [-9.67, 2.79, 10.71], [-3.16, 3.19, 10.86], [-10.41, 3.17, 12.22], [-2.41, 2.82, 12.37], [-2.69, 1.2, 12.75], [-2.66, 0.0, 12.9], [-9.94, 5.77, 13.04], [-9.66, 4.15, 13.42], [-3.15, 3.8, 13.58], [-10.41, 3.8, 14.94], [-2.41, 4.15, 15.09], [-2.69, 5.77, 15.48], [-0.24, 0.0, 15.62], [-9.94, 1.2, 15.76], [-9.66, 2.82, 16.15], [-3.15, 3.17, 16.3], [-10.41, 3.17, 17.66], [-2.41, 2.82, 17.82], [-2.69, 1.2, 18.2], [-2.66, 0.0, 18.34], [-9.94, 5.77, 18.48], [-9.66, 4.15, 18.87], [-3.15, 3.8, 19.02], [-10.41, 3.78, 20.4], [-2.41, 4.16, 20.53], [-2.69, 5.79, 20.96], [-2.66, 6.97, 21.2], [-9.95, 1.17, 21.49], [-9.68, 2.85, 21.66], [-3.13, 3.1, 21.71], [-10.42, 3.35, 23.17], [-2.42, 3.0, 23.27], [-2.88, 1.38, 23.94], [-2.88, 0.17, 24.07], [-9.89, 6.15, 23.51], [-9.7, 4.54, 24.33], [-3.17, 4.14, 24.27], [-5.57, 2.68, 6.85], [-7.06, 2.33, 7.34], [-7.78, 0.84, 7.27], [-9.96, 6.6, 7.3], [-4.99, 5.42, 7.33], [-4.86, 3.79, 7.86], [-8.01, 3.5, 8.14], [-5.57, 3.74, 9.48], [-7.25, 4.1, 9.6], [-7.52, 5.76, 9.78], [-7.47, 6.93, 10.08], [-5.06, 1.13, 10.37], [-4.83, 2.79, 10.71], [-8.0, 3.19, 10.86], [-5.57, 3.17, 12.22], [-7.25, 2.82, 12.37], [-7.53, 1.2, 12.75], [-7.5, 0.0, 12.9], [-5.11, 5.77, 13.04], [-4.83, 4.15, 13.42], [-7.99, 3.8, 13.58], [-5.57, 3.8, 14.94], [-7.25, 4.15, 15.09], [-7.53, 5.77, 15.48], [-5.08, 0.0, 15.62], [-5.11, 1.2, 15.76], [-4.83, 2.82, 16.15], [-7.99, 3.17, 16.3], [-5.57, 3.17, 17.66], [-7.25, 2.82, 17.82], [-7.53, 1.2, 18.2], [-7.5, 0.0, 18.34], [-5.11, 5.77, 18.48], [-4.83, 4.15, 18.87], [-7.99, 3.8, 19.02], [-5.57, 3.77, 20.38], [-7.24, 4.17, 20.51], [-7.45, 5.81, 20.92], [-5.08, 0.02, 21.17], [-5.19, 1.18, 21.47], [-4.83, 2.84, 21.62], [-7.99, 3.19, 21.72], [-5.59, 3.38, 23.09], [-7.26, 3.09, 23.25], [-7.64, 1.56, 24.04], [-7.53, 0.34, 23.77], [-5.4, 5.95, 24.43], [-4.88, 4.18, 24.46], [-7.99, 4.16, 24.36], [-6.08, 5.24, 37.95], [-4.4, 3.16, 37.7], [-3.88, 4.55, 35.57], [-6.59, 3.84, 35.77], [-5.62, 5.05, 33.31], [-3.92, 2.96, 33.31], [-3.08, 4.03, 31.09], [-5.62, 3.42, 30.9], [-5.07, 4.76, 28.69], [-3.39, 2.7, 28.7], [-2.74, 4.12, 26.25], [-5.44, 3.35, 26.59], [-10.43, 6.63, 37.95], [-8.75, 4.55, 37.7], [-8.23, 5.94, 35.57], [-10.94, 5.23, 35.77], [-9.97, 6.44, 33.31], [-8.27, 4.35, 33.31], [-7.36, 5.61, 31.01], [-10.24, 4.96, 31.11], [-9.26, 6.16, 28.92], [-7.59, 4.06, 28.49], [-7.21, 5.33, 26.02], [-9.98, 4.85, 26.66], [-2.69, 1.06, 37.95], [-3.43, 5.94, 37.7], [-0.5, 0.37, 35.57], [-5.62, 6.62, 35.77], [-2.23, 0.87, 33.31], [-2.96, 5.75, 33.31], [-9.39, 0.07, 31.04], [-4.6, 6.21, 30.86], [-1.73, 0.68, 28.68], [-2.42, 5.54, 28.78], [-11.5, 6.96, 26.61], [-4.43, 6.12, 26.61], [-7.04, 2.45, 37.95], [-5.37, 0.37, 37.7], [-4.85, 1.76, 35.57], [-7.56, 1.05, 35.77], [-6.58, 2.26, 33.31], [-4.89, 0.17, 33.31], [-4.03, 1.18, 31.05], [-6.86, 0.78, 31.13], [-6.05, 1.88, 28.79], [-6.62, 6.84, 28.5], [-3.88, 1.35, 26.34], [-6.4, 0.55, 26.72], [-1.72, 3.84, 37.95], [-9.72, 1.76, 37.7], [-9.2, 3.15, 35.57], [-2.24, 2.44, 35.77], [-10.93, 3.66, 33.31], [-9.24, 1.57, 33.31], [-8.33, 3.05, 31.0], [-1.27, 2.1, 30.89], [-10.33, 3.48, 28.74], [-8.67, 1.33, 28.74], [-8.12, 2.72, 26.11], [-1.13, 2.05, 26.69]], "relaxed_positions_A": [[-10.4, 2.68, 6.85], [-2.22, 2.33, 7.34], [-2.95, 0.84, 7.27], [-5.12, 6.6, 7.3], [-9.82, 5.42, 7.33], [-9.69, 3.79, 7.86], [-3.17, 3.5, 8.14], [-10.41, 3.74, 9.48], [-2.42, 4.1, 9.6], [-2.69, 5.76, 9.78], [-2.63, 6.93, 10.08], [-9.9, 1.13, 10.37], [-9.67, 2.79, 10.71], [-3.16, 3.19, 10.86], [-10.41, 3.17, 12.22], [-2.41, 2.82, 12.37], [-2.69, 1.2, 12.75], [-2.66, 0.0, 12.9], [-9.94, 5.77, 13.04], [-9.66, 4.15, 13.42], [-3.15, 3.8, 13.58], [-10.41, 3.8, 14.94], [-2.41, 4.15, 15.09], [-2.69, 5.77, 15.48], [-0.24, 0.0, 15.62], [-9.94, 1.2, 15.76], [-9.66, 2.82, 16.15], [-3.15, 3.17, 16.3], [-10.41, 3.17, 17.66], [-2.41, 2.82, 17.82], [-2.69, 1.2, 18.2], [-2.66, 0.0, 18.34], [-9.94, 5.77, 18.48], [-9.66, 4.15, 18.87], [-3.15, 3.8, 19.02], [-10.41, 3.8, 20.39], [-2.42, 4.16, 20.54], [-2.7, 5.8, 20.93], [-2.66, 6.98, 21.15], [-9.93, 1.2, 21.38], [-9.67, 2.86, 21.65], [-3.14, 3.13, 21.72], [-10.42, 3.3, 23.16], [-2.4, 2.88, 23.26], [-2.7, 1.15, 23.61], [-2.75, 0.03, 24.05], [-9.9, 6.05, 23.57], [-9.72, 4.45, 24.37], [-3.17, 3.87, 24.38], [-5.57, 2.68, 6.85], [-7.06, 2.33, 7.34], [-7.78, 0.84, 7.27], [-9.96, 6.6, 7.3], [-4.99, 5.42, 7.33], [-4.86, 3.79, 7.86], [-8.01, 3.5, 8.14], [-5.57, 3.74, 9.48], [-7.25, 4.1, 9.6], [-7.52, 5.76, 9.78], [-7.47, 6.93, 10.08], [-5.06, 1.13, 10.37], [-4.83, 2.79, 10.71], [-8.0, 3.19, 10.86], [-5.57, 3.17, 12.22], [-7.25, 2.82, 12.37], [-7.53, 1.2, 12.75], [-7.5, 0.0, 12.9], [-5.11, 5.77, 13.04], [-4.83, 4.15, 13.42], [-7.99, 3.8, 13.58], [-5.57, 3.8, 14.94], [-7.25, 4.15, 15.09], [-7.53, 5.77, 15.48], [-5.08, 0.0, 15.62], [-5.11, 1.2, 15.76], [-4.83, 2.82, 16.15], [-7.99, 3.17, 16.3], [-5.57, 3.17, 17.66], [-7.25, 2.82, 17.82], [-7.53, 1.2, 18.2], [-7.5, 0.0, 18.34], [-5.11, 5.77, 18.48], [-4.83, 4.15, 18.87], [-7.99, 3.8, 19.02], [-5.57, 3.8, 20.38], [-7.24, 4.19, 20.52], [-7.47, 5.83, 20.89], [-5.1, 0.04, 21.14], [-5.21, 1.21, 21.41], [-4.84, 2.86, 21.64], [-7.99, 3.21, 21.72], [-5.59, 3.35, 23.12], [-7.26, 3.04, 23.26], [-7.64, 1.49, 23.97], [-7.52, 0.27, 23.73], [-5.3, 5.88, 24.6], [-4.88, 4.05, 24.56], [-8.01, 4.05, 24.4], [-5.83, 4.94, 38.08], [-4.16, 2.86, 37.82], [-3.64, 4.25, 35.69], [-6.35, 3.54, 35.9], [-5.37, 4.75, 33.43], [-3.68, 2.66, 33.43], [-3.06, 3.89, 31.16], [-5.62, 3.27, 31.14], [-5.07, 4.54, 28.82], [-3.37, 2.52, 28.81], [-2.75, 3.89, 26.38], [-5.45, 3.18, 26.68], [-10.19, 6.33, 38.08], [-8.51, 4.25, 37.82], [-7.99, 5.64, 35.69], [-10.7, 4.93, 35.9], [-9.72, 6.15, 33.43], [-8.03, 4.06, 33.43], [-7.39, 5.42, 31.06], [-10.24, 4.78, 31.28], [-9.25, 6.01, 28.99], [-7.59, 3.87, 28.57], [-7.24, 5.14, 26.17], [-10.0, 4.67, 26.73], [-2.45, 0.76, 38.08], [-3.19, 5.65, 37.82], [-0.26, 0.07, 35.69], [-5.38, 6.33, 35.9], [-1.99, 0.57, 33.43], [-2.71, 5.45, 33.43], [-9.34, -0.09, 31.15], [-4.61, 6.04, 31.08], [-1.69, 0.5, 28.85], [-2.44, 5.35, 28.88], [-11.5, 6.82, 26.7], [-4.37, 5.94, 26.7], [-6.8, 2.15, 38.08], [-5.12, 0.07, 37.82], [-4.61, 1.46, 35.69], [-7.32, 0.75, 35.9], [-6.34, 1.96, 33.43], [-4.65, -0.13, 33.43], [-4.07, 1.0, 31.12], [-6.83, 0.58, 31.28], [-6.06, 1.66, 28.93], [-6.58, 6.62, 28.62], [-3.92, 1.07, 26.55], [-6.49, 0.43, 26.8], [-1.48, 3.55, 38.08], [-9.48, 1.46, 37.82], [-8.96, 2.86, 35.69], [-2.0, 2.15, 35.9], [-10.69, 3.36, 33.43], [-9.0, 1.27, 33.43], [-8.3, 2.85, 31.1], [-1.34, 1.92, 31.14], [-10.27, 3.35, 28.91], [-8.7, 1.18, 28.83], [-8.12, 2.61, 26.13], [-1.18, 1.85, 26.82]], "largest_force_eV_per_A": 0.059}, "run_times": ["structure search with the learned potential PET-MAD and D3 (158 atoms): 402 s on 16 vCPUs (Intel Xeon).", "r²SCAN+rVV10 potentials and edges of a bulk crystal in our DFT code (14 atoms): 5 s on 16 vCPUs (AMD EPYC).", "HSE06 band edges of a bulk crystal in our DFT code (14 atoms): 16 s on 16 vCPUs (AMD EPYC).", "r²SCAN+rVV10 relaxation of a slab in our DFT code, 4 runs (60 to 158 atoms): 100 to 1,325 s each on 16 vCPUs (Intel Xeon).", "r²SCAN+rVV10 single point of a slab in our DFT code (158 atoms): 503 s on 60 vCPUs (Intel Xeon).", "r²SCAN+rVV10 single point of a slab in our DFT code, 2 runs (60 to 98 atoms): 93 to 145 s each on 16 vCPUs (Intel Xeon)."]}